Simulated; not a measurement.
{"series": "added F, on a monolayer of MoS₂", "what_changes": "the coverage", "about": "These values are gathered from the members' own records, and the series may have further members that aren't given here. A pair of members is compared in the methods that have both. The methods disagree on it if two put it in opposite orders, each by more than any stated margin, and it's otherwise too close to tell if one is within that margin. Signs are counted likewise. A percentage is null where the mean size is within the margin. Agreement between methods doesn't show that they're right.", "quantities": [{"quantity": "the mean energy of 1/2 F₂(g) → F(surface), in eV", "methods_and_checks": ["r²SCAN+rVV10, on the lowest structures that a search on learned potentials and DFT's relaxations found. A mean or a change counts from the starting surface. RPBE, rev-vdW-DF2 and HSE06 are single points on the r²SCAN+rVV10 structures and lattice, and of those only rev-vdW-DF2 has dispersion. The cell keeps the untreated lattice, so a modified layer can be strained. Energies have no zero-point, thermal or spin–orbit terms, and none is a barrier. These values haven't been checked against measurements."], "members": [{"member": "1.4 per nm², or 1/8 for each (1×1) cell of the unreconstructed face", "note": "The added atoms lie on the surface, and break none of its back bonds.", "r²SCAN+rVV10": -0.94, "RPBE": -0.54, "rev-vdW-DF2": -0.88, "HSE06": -0.72}, {"member": "2.9 per nm², or 1/4 for each (1×1) cell of the unreconstructed face", "note": "Back bonds broken in the cell: 6. Added atoms that lie beneath a neighbour: 0. Atoms other than H, N, O, S and halogens that lie over 1.2 Å from the starting places that they best match: 1 Mo (up to 4.3 Å; 1 lifted by over 1.5 Å, and at most 3.9). Its own record lists a doubt.", "r²SCAN+rVV10": -1.36, "RPBE": -1.17, "rev-vdW-DF2": -1.27, "HSE06": -0.97}, {"member": "5.7 per nm², or 1/2 for each (1×1) cell of the unreconstructed face", "note": "Back bonds broken in the cell: 9. Added atoms that lie beneath a neighbour: 3. Atoms other than H, N, O, S and halogens that lie over 1.2 Å from the starting places that they best match: 1 Mo (up to 5.2 Å; 1 lifted by over 1.5 Å, and at most 4.9). New bonds among the surface's own atoms: 2 S–S.", "r²SCAN+rVV10": -2.05, "RPBE": -1.78, "rev-vdW-DF2": -1.93, "HSE06": -1.74}, {"member": "8.6 per nm², or 3/4 for each (1×1) cell of the unreconstructed face", "note": "Back bonds broken in the cell: 10. Added atoms that lie beneath a neighbour: 3. Atoms other than H, N, O, S and halogens that lie over 1.2 Å from the starting places that they best match: 1 Mo (up to 5.6 Å; 1 lifted by over 1.5 Å, and at most 5.1). New bonds among the surface's own atoms: 2 S–S. DFT also reached a lower structure, which doesn't count, as MoF₆ had come off it. The lowest that doesn't count lies 0.40 eV a cell below this one (2% of the first reaction's size). Its own record lists a doubt.", "r²SCAN+rVV10": -1.99, "RPBE": -1.69, "rev-vdW-DF2": -1.87, "HSE06": -1.75}, {"member": "11.5 per nm², or 1 for each (1×1) cell of the unreconstructed face", "note": "Back bonds broken in the cell: 28. Added atoms that lie beneath a neighbour: 8. Atoms other than H, N, O, S and halogens that lie over 1.2 Å from the starting places that they best match: 4 Mo (up to 4.4 Å; 4 lifted by over 1.5 Å, and at most 4.4). New bonds among the surface's own atoms: 4 S–S and 4 Mo–S. Part or all of the modified layer has lifted off, as a free sheet or ribbon of Mo₄S₄F₁₂ a cell, with no bond to the slab and 2.6 Å from its nearest atom, so all the values are for that, over the surface beneath. Its own record lists a doubt.", "r²SCAN+rVV10": -2.03, "RPBE": -1.73, "rev-vdW-DF2": -1.89, "HSE06": -1.69}], "agreement": {"margin": 0.03, "all methods": {"on_each_member's_sign": {"agree": 5, "disagree": 0}, "on_each_pair's_order": {"agree": 7, "disagree": 1, "too_close_to_tell": 2}}, "RPBE against r²SCAN+rVV10": {"on_each_member's_sign": {"agree": 5, "disagree": 0}, "on_each_pair's_order": {"agree": 9, "disagree": 0, "too_close_to_tell": 1}, "mean_difference": 0.292, "mean_absolute_difference_as_percent_of_the_mean_size": 17.4, "mean_absolute_difference_in_changes_between_members_as_percent_of_their_mean_size": 15.6}, "rev-vdW-DF2 against r²SCAN+rVV10": {"on_each_member's_sign": {"agree": 5, "disagree": 0}, "on_each_pair's_order": {"agree": 8, "disagree": 0, "too_close_to_tell": 2}, "mean_difference": 0.106, "mean_absolute_difference_as_percent_of_the_mean_size": 6.3, "mean_absolute_difference_in_changes_between_members_as_percent_of_their_mean_size": 6.6}, "HSE06 against r²SCAN+rVV10": {"on_each_member's_sign": {"agree": 5, "disagree": 0}, "on_each_pair's_order": {"agree": 7, "disagree": 1, "too_close_to_tell": 2}, "mean_difference": 0.3, "mean_absolute_difference_as_percent_of_the_mean_size": 17.9, "mean_absolute_difference_in_changes_between_members_as_percent_of_their_mean_size": 15.2}}}, {"quantity": "the rise of the vacuum level over the slab's inside, in eV", "methods_and_checks": [{"for": ["1.4 per nm², or 1/8 for each (1×1) cell of the unreconstructed face"], "about": "r²SCAN+rVV10, on the lowest structures that a search on learned potentials and DFT's relaxations found. A mean or a change counts from the starting surface. RPBE, rev-vdW-DF2 and HSE06 are single points on the r²SCAN+rVV10 structures and lattice, and of those only rev-vdW-DF2 has dispersion. The cell keeps the untreated lattice, so a modified layer can be strained. Energies have no zero-point, thermal or spin–orbit terms, and none is a barrier. These values haven't been checked against measurements."}, {"for": ["2.9 per nm², or 1/4 for each (1×1) cell of the unreconstructed face", "5.7 per nm², or 1/2 for each (1×1) cell of the unreconstructed face", "8.6 per nm², or 3/4 for each (1×1) cell of the unreconstructed face", "11.5 per nm², or 1 for each (1×1) cell of the unreconstructed face"], "about": "r²SCAN+rVV10, on the lowest structures that a search on learned potentials and DFT's relaxations found. A mean or a change counts from the starting surface. RPBE, rev-vdW-DF2 and HSE06 are single points on the r²SCAN+rVV10 structures and lattice, and of those only rev-vdW-DF2 has dispersion. The cell keeps the untreated lattice, so a modified layer can be strained. Energies have no zero-point, thermal or spin–orbit terms, and none is a barrier. These values haven't been checked against measurements. A rebuilt layer's shift of levels depends on the structure that its search ended in, which all the methods share. In 76 such layers a second search moved it by a mean 22% (0.24 eV) in r²SCAN+rVV10, and by up to 2 eV, with a change of sign. It moved 78 plain overlayers' shifts by a mean 4%, and seven of those by 0.05 to 0.5 eV."}], "members": [{"member": "1.4 per nm², or 1/8 for each (1×1) cell of the unreconstructed face", "r²SCAN+rVV10": 0.22, "RPBE": 0.21, "rev-vdW-DF2": 0.22, "HSE06": 0.24}, {"member": "2.9 per nm², or 1/4 for each (1×1) cell of the unreconstructed face", "note": "Its own record lists a doubt.", "r²SCAN+rVV10": 0.17, "RPBE": 0.2, "rev-vdW-DF2": 0.19, "HSE06": 0.14}, {"member": "5.7 per nm², or 1/2 for each (1×1) cell of the unreconstructed face", "r²SCAN+rVV10": 1.01, "RPBE": 1.06, "rev-vdW-DF2": 1.05, "HSE06": 1.02}, {"member": "8.6 per nm², or 3/4 for each (1×1) cell of the unreconstructed face", "note": "Its own record lists a doubt.", "r²SCAN+rVV10": 0.58, "RPBE": 0.61, "rev-vdW-DF2": 0.61, "HSE06": 0.62}, {"member": "11.5 per nm², or 1 for each (1×1) cell of the unreconstructed face", "note": "Its own record lists a doubt.", "r²SCAN+rVV10": 0.44, "RPBE": 0.47, "rev-vdW-DF2": 0.42, "HSE06": 0.38}], "agreement": {"margin": 0.03, "all methods": {"on_each_member's_sign": {"agree": 5, "disagree": 0}, "on_each_pair's_order": {"agree": 9, "disagree": 0, "too_close_to_tell": 1}}, "RPBE against r²SCAN+rVV10": {"on_each_member's_sign": {"agree": 5, "disagree": 0}, "on_each_pair's_order": {"agree": 9, "disagree": 0, "too_close_to_tell": 1}, "mean_difference": 0.026, "mean_absolute_difference_as_percent_of_the_mean_size": 6.2, "mean_absolute_difference_in_changes_between_members_as_percent_of_their_mean_size": 5.9}, "rev-vdW-DF2 against r²SCAN+rVV10": {"on_each_member's_sign": {"agree": 5, "disagree": 0}, "on_each_pair's_order": {"agree": 9, "disagree": 0, "too_close_to_tell": 1}, "mean_difference": 0.014, "mean_absolute_difference_as_percent_of_the_mean_size": 4.5, "mean_absolute_difference_in_changes_between_members_as_percent_of_their_mean_size": 7.4}, "HSE06 against r²SCAN+rVV10": {"on_each_member's_sign": {"agree": 5, "disagree": 0}, "on_each_pair's_order": {"agree": 10, "disagree": 0}, "mean_difference": -0.004, "mean_absolute_difference_as_percent_of_the_mean_size": 6.6, "mean_absolute_difference_in_changes_between_members_as_percent_of_their_mean_size": 12.3}}}, {"quantity": "the energy to take off SF₄(g), in eV", "methods_and_checks": ["r²SCAN+rVV10. Each value is one local removal from the lowest structure that a search found, with ligands from within 5 Å. What stays behind was only relaxed, so a value is an upper bound, and can jump by several eV between members with the atom that was within reach and how well its hole heals. All the methods share those structures, so their agreement doesn't make such a jump a trend in etching. None has been checked against a measurement. RPBE, rev-vdW-DF2 and HSE06 are single points on the r²SCAN+rVV10 structures and lattice, and of those only rev-vdW-DF2 has dispersion. The cell keeps the untreated lattice, so a modified layer can be strained. Energies have no zero-point, thermal or spin–orbit terms, and none is a barrier."], "members": [{"member": "2.9 per nm², or 1/4 for each (1×1) cell of the unreconstructed face", "note": "Bonds cut: 1 Mo–S and 5 Mo–F. It had none of its 4 ligands, and took 4 from other atoms. With the rest in its lowest known form it would be 0.02 eV in r²SCAN+rVV10. Its own record lists a doubt.", "r²SCAN+rVV10": 8.2, "RPBE": 6.7, "rev-vdW-DF2": 7.84, "HSE06": 7.17}, {"member": "5.7 per nm², or 1/2 for each (1×1) cell of the unreconstructed face", "note": "Bonds cut: 2 S–S and 4 Mo–F. It had none of its 4 ligands, and took 4 from other atoms. With the rest in its lowest known form it would be 3.10 eV in r²SCAN+rVV10. Its own record lists a doubt.", "r²SCAN+rVV10": 3.89, "RPBE": 3.27, "rev-vdW-DF2": 3.85, "HSE06": 2.88}, {"member": "8.6 per nm², or 3/4 for each (1×1) cell of the unreconstructed face", "note": "Bonds cut: 1 S–S, 1 F–S and 2 Mo–F. It had 3 of its 4 ligands, but by the net change it left 1 of those behind, and took 2 from other atoms. Its own record lists a doubt.", "r²SCAN+rVV10": 0.43, "RPBE": -0.45, "rev-vdW-DF2": 0.26, "HSE06": -0.02}, {"member": "11.5 per nm², or 1 for each (1×1) cell of the unreconstructed face", "note": "Bonds cut: 2 Mo–S and 4 Mo–F. It had none of its 4 ligands, and took 4 from other atoms. Its own record lists a doubt.", "r²SCAN+rVV10": 9.56, "RPBE": 8.96, "rev-vdW-DF2": 10.16, "HSE06": 7.54}], "agreement": {"margin": 0.03, "all methods": {"on_each_member's_sign": {"agree": 3, "disagree": 1}, "on_each_pair's_order": {"agree": 6, "disagree": 0}}, "RPBE against r²SCAN+rVV10": {"on_each_member's_sign": {"agree": 3, "disagree": 1}, "on_each_pair's_order": {"agree": 6, "disagree": 0}, "mean_difference": -0.9, "mean_absolute_difference_as_percent_of_the_mean_size": 16.3, "mean_absolute_difference_in_changes_between_members_as_percent_of_their_mean_size": 9.3}, "rev-vdW-DF2 against r²SCAN+rVV10": {"on_each_member's_sign": {"agree": 4, "disagree": 0}, "on_each_pair's_order": {"agree": 6, "disagree": 0}, "mean_difference": 0.0075, "mean_absolute_difference_as_percent_of_the_mean_size": 5.3, "mean_absolute_difference_in_changes_between_members_as_percent_of_their_mean_size": 9.5}, "HSE06 against r²SCAN+rVV10": {"on_each_member's_sign": {"agree": 3, "disagree": 0, "too_close_to_tell": 1}, "on_each_pair's_order": {"agree": 6, "disagree": 0}, "mean_difference": -1.13, "mean_absolute_difference_as_percent_of_the_mean_size": 20.4, "mean_absolute_difference_in_changes_between_members_as_percent_of_their_mean_size": 14.9}}}, {"quantity": "the energy to take off MoF₆(g), in eV", "methods_and_checks": ["r²SCAN+rVV10. Each value is one local removal from the lowest structure that a search found, with ligands from within 5 Å. What stays behind was only relaxed, so a value is an upper bound, and can jump by several eV between members with the atom that was within reach and how well its hole heals. All the methods share those structures, so their agreement doesn't make such a jump a trend in etching. None has been checked against a measurement. RPBE, rev-vdW-DF2 and HSE06 are single points on the r²SCAN+rVV10 structures and lattice, and of those only rev-vdW-DF2 has dispersion. The cell keeps the untreated lattice, so a modified layer can be strained. Energies have no zero-point, thermal or spin–orbit terms, and none is a barrier."], "members": [{"member": "5.7 per nm², or 1/2 for each (1×1) cell of the unreconstructed face", "note": "Bonds cut: 1 Mo–S. It had 6 of its 6 ligands already. Its own record lists a doubt.", "r²SCAN+rVV10": 0.14, "RPBE": -0.77, "rev-vdW-DF2": 0.11, "HSE06": -0.62}, {"member": "8.6 per nm², or 3/4 for each (1×1) cell of the unreconstructed face", "note": "Bonds cut: 1 Mo–F. It had 6 of its 6 ligands already. Its own record lists a doubt.", "r²SCAN+rVV10": -0.08, "RPBE": -1.16, "rev-vdW-DF2": -0.31, "HSE06": -0.67}, {"member": "11.5 per nm², or 1 for each (1×1) cell of the unreconstructed face", "note": "Bonds cut: 5 Mo–F and 2 Mo–S. It had 4 of its 6 ligands, but by the net change it left 1 of those behind, and took 3 from other atoms. Its own record lists a doubt.", "r²SCAN+rVV10": 3.43, "RPBE": 1.78, "rev-vdW-DF2": 3.03, "HSE06": 2.13}], "agreement": {"margin": 0.03, "all methods": {"on_each_member's_sign": {"agree": 2, "disagree": 1}, "on_each_pair's_order": {"agree": 3, "disagree": 0}}, "RPBE against r²SCAN+rVV10": {"on_each_member's_sign": {"agree": 2, "disagree": 1}, "on_each_pair's_order": {"agree": 3, "disagree": 0}, "mean_difference": -1.21, "mean_absolute_difference_as_percent_of_the_mean_size": 99.7, "mean_absolute_difference_in_changes_between_members_as_percent_of_their_mean_size": 21.1}, "rev-vdW-DF2 against r²SCAN+rVV10": {"on_each_member's_sign": {"agree": 3, "disagree": 0}, "on_each_pair's_order": {"agree": 3, "disagree": 0}, "mean_difference": -0.22, "mean_absolute_difference_as_percent_of_the_mean_size": 18.1, "mean_absolute_difference_in_changes_between_members_as_percent_of_their_mean_size": 10.5}, "HSE06 against r²SCAN+rVV10": {"on_each_member's_sign": {"agree": 2, "disagree": 1}, "on_each_pair's_order": {"agree": 3, "disagree": 0}, "mean_difference": -0.883, "mean_absolute_difference_as_percent_of_the_mean_size": 72.6, "mean_absolute_difference_in_changes_between_members_as_percent_of_their_mean_size": 20.2}}}]}